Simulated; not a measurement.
{"material": "Fdd2 Sr₃As₄(010) on Pm-3m CsPbCl₃(110)", "family": "junctions of semiconductors and insulators", "design": {"substrate": "CsPbCl3", "film": "Sr3As4", "fit": 1}, "method": "One abrupt interface between two stoichiometric slabs in vacuum, at 0 K, with the film strained to the substrate. Indices are on the axes of each space group's standard setting. Each crystal was relaxed beforehand in r²SCAN+rVV10 in VASP. The learned potential PET-MAD ranked its faces and endings, and with D3 chose the arrangement, and but for magnetic metals and some other magnets set the film's thinning and inner displacements and each slab's far face, which DFT holds as they are. r²SCAN+rVV10 in our DFT code (PAW, 480 eV, dipole correction) relaxed up to 6 Å on each side of the interface, and the same atoms of each slab alone, for up to three pairs of endings. The values are those of the pair with the highest work of separation less the cost of its two cuts, which is the potential's less what the bare slabs gain in DFT. Band edges are those of the unstrained bulk crystals in HSE06, plus any spin–orbit shift, lined up by the atoms' potentials in each slab's middle, and followed to the interface along any field there. The spin–orbit shifts of CsPbCl₃ are HSE06's own, on that build. They're how far the whole zone's edges move, against the mean potential, when the coupling is turned on. The spin–orbit shifts of Sr₃As₄ are from r²SCAN in VASP.", "check_against_measurements": {"summary": "The valence offsets were compared with published measurements on 103 pairs, whatever face was measured, and the conduction offsets on 40, many of them derived from measured gaps. They were 0.91 and 0.93 eV off (root mean square). Half of the valence offsets were within 0.38 eV, but 19 missed by over 1 eV, and the worst by 3.9 eV. Sorted afterwards, those with a face that is said to be made neutral by a partly filled plane, or with a warning of a field, did no better than predicting no change, and those with a gap of over 6 eV were about 1.2 eV off. The work and the dipole are unchecked. About a fifth of the library was added after this comparison: most of its magnets, ordered alloys and semimetals, every crystal of over 24 atoms, and those with Pr, Nd or a noble gas.", "properties": {"valence offset": {"bar": "missed, with a mean error in a change of 0.92 eV, against a bar of 0.35 and 1.76 for predicting no change", "least_change_taken_as_resolved": "0.95 eV"}, "conduction offset": {"bar": "missed, with a mean error in a change of 0.70 eV, against a bar of 0.35 and 1.42 for predicting no change", "least_change_taken_as_resolved": "0.95 eV"}}}, "known_limit": "Our DFT code often warns that a k-mesh, which is shifted off Γ, lacks the crystal's symmetry. For 107 bulk crystals with that warning, the HSE06 gaps were within 0.1 eV of VASP's. Its effect on the slabs is untested.", "warnings": ["Nothing tests how far the two crystals would react in time, or whether this interface could be grown. Other faces, endings or oxygen contents can give very different values."], "caution": "Some of these results are doubtful; see the notes after them.", "substrate": {"formula": "CsPbCl3", "space_group": "Pm-3m", "lattice_lengths_A": [5.625, 5.625, 5.625], "face": "(110)", "cells_in_the_ending": 1, "outer_planes_before_relaxing": "Cl, CsPbCl at 2.0 Å (the cut goes through a plane of Cl₂, and leaves it partly filled, with Cl)", "on_the_relaxed_bare_face": "each element's outermost atom lies at a depth of 0.0 Å for Cl, 1.2 Å for Pb and 1.6 Å for Cs", "hse06_gap_eV": 1.34, "r2scan_rvv10_gap_without_spin_orbit_coupling_eV": 2.31, "spin_orbit_coupling_included": true, "bare_ionisation_energy_eV": 5.44, "bare_electron_affinity_eV": 4.1}, "film": {"formula": "Sr3As4", "space_group": "Fdd2", "lattice_lengths_A": [14.872, 17.891, 5.984], "face": "(010)", "cells_in_the_ending": 1, "outer_planes_before_relaxing": "SrAs, SrAs₂ at 1.5 Å, SrAs at 2.9 Å", "on_the_relaxed_bare_face": "each element's outermost atom lies at a depth of 0.0 Å for As and 0.1 Å for Sr", "note": "The lattice lengths are the unstrained crystal's, and the bare levels the strained film's.", "hse06_gap_eV": 1.12, "r2scan_rvv10_gap_without_spin_orbit_coupling_eV": 0.83, "spin_orbit_coupling_included": true, "bare_ionisation_energy_eV": 3.81, "bare_electron_affinity_eV": 2.69}, "fit": "3 cells of Sr₃As₄(010) on 3 of CsPbCl₃(110), with [101] along [1-10], in 134.2 Å² and 180 atoms; the film is strained by +4.4% and −3.7% in the plane and +0.1% along its normal", "values": {"valence_offset_eV": 0.55, "conduction_offset_eV": 0.33, "work_of_separation_J_per_m2": 0.84, "shortest_distance_across_A": 2.78, "interface_dipole_eV": -1.08, "alignment": "staggered (type II), with the lower conduction edge in CsPbCl₃ and the higher valence edge in Sr₃As₄"}, "standard_errors": {}, "definitions": {"valence_offset_eV": "The film's valence edge less the substrate's.", "conduction_offset_eV": "The film's conduction edge less the substrate's.", "work_of_separation_J_per_m2": "The energy to part the interface into two relaxed slabs, with the film still strained.", "shortest_distance_across_A": "The shortest distance between an atom of the substrate and one of the film.", "interface_dipole_eV": "How far joining raises the film's levels against the substrate's, from where a common vacuum level puts them."}, "search": ["the learned potential PET-MAD, with D3's dispersion, relaxed 32 placings, and has a work of separation of 0.82 J/m² for this one", "CsPbCl₃ ends, before relaxing and in one cell of its face, in Cl, CsPbCl at 2.0 Å (the cut goes through a plane of Cl₂, and leaves it partly filled, with Cl)", "Sr₃As₄ ends, before relaxing and in one cell of its face, in SrAs, SrAs₂ at 1.5 Å, SrAs at 2.9 Å"], "other_endings": [], "bonding": "shortest distance across 2.78 Å (As–Pb, the film's atom first); contacts within 1.17 times their covalent radii and 0.7 Å of both atoms' shortest: As–Pb 2.2 per nm² at 2.78–2.91 Å, Sr–Cl 6.7 per nm² at 2.85–2.93 Å", "structure": {"cell_A": [[0.0, 7.955, 0.0], [-16.875, 0.0, 0.0], [0.0, 0.0, 53.76]], "symbols": "Cl Cs Pb Cl Cl Cl Cs Pb Cl Cl Cl Cs Pb Cl Cl Cl Cs Pb Cl Cl Cl Cs Pb Cl Cl Cl Cs Pb Cl Cl Cl Cs Pb Cl Cl Cl Cs Pb Cl Cl Cl Cs Pb Cl Cl Cl Cs Pb Cl Cl Cl Cs Pb Cl Cl Cl Cs Pb Cl Cl Cl Cs Pb Cl Cl Cl Cs Pb Cl Cl Cl Cs Pb Cl Cl Sr As As Sr As As Sr Sr As As Sr As As Sr Sr As As Sr As As Sr Sr As As Sr As As Sr Sr As As Sr As As Sr Sr As As Sr As As Sr Sr As As Sr As As Sr Sr As As Sr As As Sr Sr As As Sr As As Sr Sr As As Sr As As Sr Sr As As Sr As As Sr Sr As As Sr As As Sr Sr As As Sr As As Sr Sr As As Sr As As Sr Sr As As Sr As As Sr", "substrate_atoms": 75, "positions_from_the_learned_potential_A": [[-8.45, 6.74, 6.54], [-11.26, 0.03, 8.14], [-8.45, 4.31, 7.64], [-11.25, 4.16, 8.07], [-8.45, 1.85, 9.56], [-8.44, 5.55, 10.02], [-11.25, 3.98, 11.7], [-8.44, 0.0, 11.7], [-11.25, 0.0, 11.7], [-8.44, 5.97, 13.69], [-8.44, 1.99, 13.69], [-11.25, 0.0, 15.68], [-8.44, 3.98, 15.68], [-11.25, 3.98, 15.68], [-8.44, 1.99, 17.67], [-8.44, 5.97, 17.67], [-11.25, 3.98, 19.65], [-8.44, 0.0, 19.65], [-11.25, 0.0, 19.65], [-8.55, 6.05, 21.8], [-8.34, 2.16, 21.49], [-11.02, 0.02, 23.42], [-8.01, 4.21, 23.86], [-10.98, 3.92, 23.9], [-8.04, 1.56, 25.32], [-2.82, 6.74, 6.54], [-5.63, 0.03, 8.14], [-2.82, 4.31, 7.64], [-5.63, 4.16, 8.07], [-2.82, 1.85, 9.56], [-2.81, 5.55, 10.02], [-5.63, 3.98, 11.7], [-2.81, 0.0, 11.7], [-5.63, 0.0, 11.7], [-2.81, 5.97, 13.69], [-2.81, 1.99, 13.69], [-5.63, 0.0, 15.68], [-2.81, 3.98, 15.68], [-5.63, 3.98, 15.68], [-2.81, 1.99, 17.67], [-2.81, 5.97, 17.67], [-5.63, 3.98, 19.65], [-2.81, 0.0, 19.65], [-5.63, 0.0, 19.65], [-2.81, 5.59, 21.18], [-2.86, 1.44, 22.24], [-6.0, 0.07, 22.93], [-3.66, 2.08, 25.01], [-5.26, 4.84, 23.76], [-2.06, 4.29, 25.44], [-14.07, 6.74, 6.54], [-0.0, 0.03, 8.14], [-14.07, 4.31, 7.64], [-0.0, 4.16, 8.07], [-14.07, 1.85, 9.56], [-14.06, 5.55, 10.02], [0.0, 3.98, 11.7], [-14.06, 0.0, 11.7], [0.0, 0.0, 11.7], [-14.06, 5.97, 13.69], [-14.06, 1.99, 13.69], [0.0, 0.0, 15.68], [-14.06, 3.98, 15.68], [0.0, 3.98, 15.68], [-14.06, 1.99, 17.67], [-14.06, 5.97, 17.67], [0.0, 3.98, 19.65], [-14.06, 0.0, 19.65], [0.0, 0.0, 19.65], [-14.29, 5.75, 21.45], [-13.46, 1.92, 21.89], [-0.4, 6.86, 23.07], [-14.07, 3.72, 23.97], [-16.36, 2.05, 24.11], [-13.68, 6.73, 25.25], [-7.28, 4.13, 47.16], [-4.07, 4.6, 47.22], [-9.61, 5.88, 45.96], [-7.38, 0.4, 45.63], [-4.95, 2.83, 45.7], [-7.71, 5.46, 44.39], [-10.04, 3.12, 44.31], [-9.97, 7.07, 42.81], [-7.71, 1.53, 42.72], [-10.66, 4.2, 41.38], [-7.34, 4.32, 41.33], [-4.06, 4.54, 41.29], [-9.63, 5.93, 39.91], [-7.22, 0.48, 39.82], [-10.02, 3.14, 38.35], [-6.82, 3.27, 38.26], [-6.88, 7.19, 36.88], [-10.15, 6.97, 36.84], [-7.86, 1.54, 36.78], [-10.54, 4.15, 35.42], [-7.18, 4.41, 35.36], [-12.8, 5.74, 33.86], [-4.92, 2.82, 33.79], [-7.85, 5.53, 32.43], [-4.52, 5.65, 32.38], [-6.88, 3.22, 32.34], [-6.79, 7.22, 30.95], [-4.41, 1.79, 30.87], [-7.24, 4.42, 29.37], [-4.04, 4.56, 29.24], [-9.7, 5.91, 27.91], [-7.41, 0.33, 27.89], [-5.03, 2.81, 27.77], [-7.76, 5.54, 26.41], [-10.17, 3.12, 26.55], [-12.9, 1.48, 47.16], [-9.69, 1.95, 47.22], [-15.24, 3.23, 45.96], [-13.01, 5.7, 45.63], [-10.58, 0.18, 45.7], [-13.33, 2.81, 44.39], [-15.67, 0.47, 44.31], [-15.59, 4.41, 42.81], [-13.34, 6.83, 42.72], [-16.28, 1.55, 41.38], [-12.96, 1.67, 41.33], [-9.69, 1.89, 41.29], [-15.25, 3.27, 39.91], [-12.84, 5.78, 39.82], [-15.65, 0.49, 38.35], [-12.44, 0.61, 38.26], [-12.5, 4.54, 36.88], [-15.78, 4.32, 36.84], [-13.48, 6.85, 36.78], [-16.17, 1.49, 35.42], [-12.81, 1.76, 35.36], [-1.55, 3.09, 33.86], [-10.54, 0.17, 33.79], [-13.47, 2.88, 32.43], [-10.15, 3.0, 32.38], [-12.5, 0.56, 32.34], [-12.42, 4.59, 30.97], [-10.05, 7.08, 30.86], [-12.88, 1.77, 29.45], [-9.66, 1.89, 29.35], [-15.31, 3.3, 27.99], [-13.01, 5.7, 27.89], [-10.71, 0.2, 27.82], [-13.34, 2.81, 26.58], [-15.59, 0.57, 26.41], [-1.65, 6.78, 47.16], [-15.32, 7.25, 47.22], [-3.99, 0.58, 45.96], [-1.76, 3.05, 45.63], [-16.2, 5.48, 45.7], [-2.08, 0.15, 44.39], [-4.42, 5.77, 44.31], [-4.34, 1.76, 42.81], [-2.09, 4.18, 42.72], [-5.03, 6.85, 41.38], [-1.71, 6.98, 41.33], [-15.31, 7.19, 41.29], [-4.0, 0.62, 39.91], [-1.59, 3.13, 39.82], [-4.4, 5.79, 38.35], [-1.19, 5.92, 38.26], [-1.25, 1.89, 36.88], [-4.53, 1.67, 36.84], [-2.23, 4.19, 36.78], [-4.92, 6.8, 35.42], [-1.56, 7.06, 35.36], [-7.18, 0.44, 33.86], [-16.17, 5.48, 33.79], [-2.22, 0.22, 32.43], [-15.77, 0.35, 32.38], [-1.25, 5.87, 32.34], [-1.19, 1.94, 30.98], [-15.63, 4.5, 30.87], [-1.59, 7.11, 29.41], [-15.29, 7.29, 29.32], [-4.12, 0.49, 27.99], [-1.62, 3.02, 28.03], [-16.29, 5.57, 27.82], [-2.14, 0.26, 26.45], [-4.4, 5.72, 26.36]], "relaxed_positions_A": [[-8.45, 6.74, 6.54], [-11.26, 0.03, 8.14], [-8.45, 4.31, 7.64], [-11.25, 4.16, 8.07], [-8.45, 1.85, 9.56], [-8.44, 5.55, 10.02], [-11.25, 3.98, 11.7], [-8.44, 0.0, 11.7], [-11.25, 0.0, 11.7], [-8.44, 5.97, 13.69], [-8.44, 1.99, 13.69], [-11.25, 0.0, 15.68], [-8.44, 3.98, 15.68], [-11.25, 3.98, 15.68], [-8.44, 1.99, 17.67], [-8.44, 5.97, 17.67], [-11.25, 3.98, 19.65], [-8.44, 0.0, 19.65], [-11.25, 0.0, 19.65], [-8.55, 6.03, 21.78], [-8.35, 2.15, 21.48], [-11.02, 0.0, 23.39], [-7.99, 4.19, 23.84], [-10.97, 3.94, 23.87], [-8.03, 1.55, 25.3], [-2.82, 6.74, 6.54], [-5.63, 0.03, 8.14], [-2.82, 4.31, 7.64], [-5.63, 4.16, 8.07], [-2.82, 1.85, 9.56], [-2.81, 5.55, 10.02], [-5.63, 3.98, 11.7], [-2.81, 0.0, 11.7], [-5.63, 0.0, 11.7], [-2.81, 5.97, 13.69], [-2.81, 1.99, 13.69], [-5.63, 0.0, 15.68], [-2.81, 3.98, 15.68], [-5.63, 3.98, 15.68], [-2.81, 1.99, 17.67], [-2.81, 5.97, 17.67], [-5.63, 3.98, 19.65], [-2.81, 0.0, 19.65], [-5.63, 0.0, 19.65], [-2.8, 5.59, 21.17], [-2.87, 1.42, 22.25], [-6.02, 0.05, 22.93], [-3.66, 2.04, 24.98], [-5.25, 4.81, 23.72], [-2.08, 4.26, 25.42], [-14.07, 6.74, 6.54], [-0.0, 0.03, 8.14], [-14.07, 4.31, 7.64], [-0.0, 4.16, 8.07], [-14.07, 1.85, 9.56], [-14.06, 5.55, 10.02], [0.0, 3.98, 11.7], [-14.06, 0.0, 11.7], [0.0, 0.0, 11.7], [-14.06, 5.97, 13.69], [-14.06, 1.99, 13.69], [0.0, 0.0, 15.68], [-14.06, 3.98, 15.68], [0.0, 3.98, 15.68], [-14.06, 1.99, 17.67], [-14.06, 5.97, 17.67], [0.0, 3.98, 19.65], [-14.06, 0.0, 19.65], [0.0, 0.0, 19.65], [-14.26, 5.75, 21.42], [-13.45, 1.94, 21.89], [-0.39, 6.85, 23.07], [-14.09, 3.72, 23.98], [-16.39, 2.07, 24.1], [-13.68, 6.72, 25.23], [-7.27, 4.14, 47.16], [-4.06, 4.61, 47.22], [-9.6, 5.89, 45.96], [-7.37, 0.4, 45.63], [-4.94, 2.84, 45.71], [-7.7, 5.46, 44.39], [-10.03, 3.13, 44.31], [-9.95, 7.07, 42.81], [-7.7, 1.53, 42.73], [-10.65, 4.21, 41.38], [-7.32, 4.33, 41.33], [-4.05, 4.55, 41.29], [-9.61, 5.93, 39.91], [-7.2, 0.49, 39.82], [-10.01, 3.14, 38.35], [-6.81, 3.27, 38.26], [-6.86, 7.2, 36.88], [-10.14, 6.98, 36.84], [-7.84, 1.55, 36.79], [-10.53, 4.15, 35.42], [-7.17, 4.42, 35.36], [-12.79, 5.75, 33.86], [-4.91, 2.83, 33.8], [-7.83, 5.53, 32.43], [-4.51, 5.66, 32.38], [-6.86, 3.22, 32.34], [-6.8, 7.24, 30.95], [-4.42, 1.79, 30.87], [-7.25, 4.44, 29.38], [-4.03, 4.61, 29.26], [-9.68, 5.92, 27.91], [-7.42, 0.33, 27.89], [-5.01, 2.87, 27.79], [-7.75, 5.5, 26.43], [-10.18, 3.12, 26.52], [-12.89, 1.48, 47.16], [-9.68, 1.95, 47.22], [-15.22, 3.24, 45.96], [-12.99, 5.71, 45.63], [-10.56, 0.19, 45.71], [-13.32, 2.81, 44.39], [-15.66, 0.48, 44.31], [-15.58, 4.42, 42.81], [-13.32, 6.84, 42.73], [-16.27, 1.56, 41.38], [-12.95, 1.68, 41.33], [-9.68, 1.9, 41.29], [-15.24, 3.28, 39.91], [-12.83, 5.79, 39.82], [-15.64, 0.49, 38.35], [-12.43, 0.62, 38.26], [-12.49, 4.55, 36.88], [-15.77, 4.33, 36.84], [-13.47, 6.85, 36.79], [-16.15, 1.5, 35.42], [-12.8, 1.77, 35.36], [-1.54, 3.09, 33.86], [-10.53, 0.18, 33.8], [-13.46, 2.88, 32.43], [-10.14, 3.0, 32.38], [-12.49, 0.57, 32.34], [-12.42, 4.61, 30.97], [-10.05, 7.09, 30.86], [-12.88, 1.77, 29.46], [-9.67, 1.91, 29.34], [-15.29, 3.3, 27.98], [-13.0, 5.68, 27.88], [-10.71, 0.22, 27.81], [-13.34, 2.78, 26.57], [-15.59, 0.55, 26.38], [-1.64, 6.79, 47.16], [-15.31, 7.26, 47.22], [-3.97, 0.59, 45.96], [-1.74, 3.06, 45.63], [-16.19, 5.49, 45.71], [-2.07, 0.16, 44.39], [-4.4, 5.78, 44.31], [-4.33, 1.77, 42.81], [-2.07, 4.18, 42.73], [-5.02, 6.86, 41.38], [-1.7, 6.98, 41.33], [-15.3, 7.2, 41.29], [-3.99, 0.63, 39.91], [-1.58, 3.14, 39.82], [-4.39, 5.8, 38.35], [-1.18, 5.92, 38.26], [-1.24, 1.89, 36.88], [-4.52, 1.68, 36.84], [-2.22, 4.2, 36.79], [-4.9, 6.8, 35.42], [-1.54, 7.07, 35.36], [-7.16, 0.44, 33.86], [-16.16, 5.48, 33.8], [-2.21, 0.23, 32.43], [-15.76, 0.35, 32.38], [-1.24, 5.88, 32.34], [-1.2, 1.95, 30.98], [-15.63, 4.5, 30.86], [-1.59, 7.1, 29.41], [-15.29, 7.31, 29.3], [-4.09, 0.52, 27.96], [-1.62, 3.02, 28.02], [-16.28, 5.57, 27.8], [-2.12, 0.24, 26.44], [-4.43, 5.71, 26.34]], "largest_force_eV_per_A": 0.037}, "notes_on_the_results": {"warnings": ["In the slab of CsPbCl₃, the elements' potentials have shifted from the bulk's by amounts that differ by 0.29 eV, and their mean places its edges.", "CsPbCl₃'s bare levels, and so the dipole, are those of its partly filled plane, and may be far from a real surface's. So may the line-up, where the crystals hardly bond.", "The joined cell has rearranged, moving an atom of Cl in CsPbCl₃ by 3.6 Å, and another search could end elsewhere.", "The crystals have begun to react or mix, and the values include that. These atoms have lost at least half of their shortest bonds to their own crystal, and are bonded to the other: 1 Cl of CsPbCl₃ (from Pb to Sr).", "Alone, the slab of CsPbCl₃ has rearranged, moving an atom of Cl by 3.4 Å. Its bare levels are that slab's, and the work is measured against it.", "In the joined cell, through much of the slab of CsPbCl₃, some distances between neighbours have changed by about 0.5 Å beyond any strain, so it may no longer have the structure that is named.", "The comparison with measurements had no search of the whole zone, and took every spin–orbit shift from r²SCAN, so it doesn't test how the edges of CsPbCl₃ are found here."]}, "run_times": ["structure search with the learned potential PET-MAD and D3 (180 atoms): 386 s on 16 vCPUs (AMD EPYC).", "r²SCAN+rVV10 potentials and edges of a bulk crystal in our DFT code, 2 runs (5 to 14 atoms): 5 to 22 s each on 16 vCPUs (AMD EPYC).", "HSE06 band edges of a bulk crystal in our DFT code, 2 runs (5 to 14 atoms): 9 to 25 s each on 16 vCPUs (AMD EPYC).", "r²SCAN+rVV10 relaxation of a slab in our DFT code, 3 runs (75 to 180 atoms): 78 to 566 s each on 16 vCPUs (Intel Xeon).", "r²SCAN+rVV10 single point of a slab in our DFT code, 3 runs (75 to 180 atoms): 111 to 810 s each on 16 vCPUs (AMD EPYC, Intel Xeon).", "HSE06 band edges of CsPbCl₃, at listed points and over the zone, in our DFT code (5 atoms): 10 s on 16 vCPUs (AMD EPYC).", "HSE06 band edges of CsPbCl₃ over the zone, without and with spin–orbit coupling, each started from r²SCAN, in our DFT code (5 atoms): 109 s on 16 vCPUs (Intel Xeon).", "HSE06 band edges of Sr₃As₄, at listed points and over the zone, in our DFT code (14 atoms): 26 s on 16 vCPUs (AMD EPYC)."]}